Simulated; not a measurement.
{"step": "Mo(C6H6)* → Mo(cyclo[CCHCHCHCHCH])* + H*", "abbreviations": {"C6H6": "benzene, C6H6"}, "face": "tetragonal MoSi₂(112)", "method": "r²SCAN+rVV10 single points in two plane-wave PAW programs, our DFT code and VASP 6.6.1 (at 600 eV, mostly on its GW or hard potentials, with real-space projectors and from a rough start in RPBE), on a saddle and the minima on its two sides, as rev-vdW-DF2 made them from a learned potential's path. They share the slab of 84 atoms, the k-mesh and the smearing. Both values are without spin, so that they can be compared. rev-vdW-DF2 found no moment at the saddle, though r²SCAN may have a lower, magnetic state. The minima needn't be the lowest states of the reactants and products, and a star marks what is adsorbed. This tests the programs, and says nothing of the functional's own error.", "bonded": {"before": "Mo to 2 Mo and 5 Si", "top": "Mo to 2 Mo and 5 Si; H to 1 Si", "after": "Mo to 2 Mo and 5 Si; C to 1 Si; H to 1 Si"}, "top_above_the_minimum_before_it_eV": {"our DFT code": 2.024, "VASP": 2.021, "difference": "0.003 eV, 0.1% of their mean size"}, "top_above_the_minimum_after_it_eV": {"our DFT code": 0.956, "VASP": 0.964, "difference": "0.008 eV, 0.8% of their mean size"}, "run_times": ["r²SCAN+rVV10 single point on a slab in our DFT code, with a search for lower electronic states, 3 runs (97 atoms): 137 to 148 s each on 16 vCPUs (AMD EPYC)."]}